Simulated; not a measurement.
{"title": "Diffusion of Ta through HfB₂, as an interstitial", "series": ["Guests in HfB₂, between the sites", "Ta in conducting borides, oxides and phosphides, between the sites"], "method": "Plane-wave PAW DFT in our DFT code, in a neutral periodic cell of the ideal crystal, of fixed size, at 0 K, with no zero-point energy or spin–orbit coupling. The learned potential PET-OMat-S 1.0 proposed starting structures, and gives none of the values. r²SCAN relaxed them with quicker settings: a 2×2×2 k-mesh, a smearing of 0.2 eV, coarser grids, larger cores for a host's late metals, and plane waves that fade out around 390 eV. r²SCAN's energies are single points at those structures, on a 5×5×5 mesh (interpolated from a coarser one) with that cutoff at 390 eV and a search for lower electronic and magnetic states, and are extrapolated from a smearing of 0.1 eV to none. PBEsol, RPBE and optB86b-vdW gave single points on the coarse mesh, with spin only where r²SCAN has moments and with those structures stretched to each one's own lattice, and take r²SCAN's correction for the mesh. Tantalum has 13 valence electrons.", "search": "The potential found 26 forms and tried 141 paths between them. r²SCAN then made 46 relaxations, screened the saddles that could matter by single points, and made 39 climbing-image elastic bands, from bent starts. No saddle's vibrations were calculated. The search lets the guest push out a host atom that stays near, but adds no other defect to the ideal crystal. This is diffusion through the perfect lattice, while in a real film grain boundaries are often much faster.", "definitions": "The migration barrier is the highest saddle of the lowest path found on which the guest can travel without end, over the defect's lowest form. The highest saddle over the guest's own element is the solution energy plus the barrier. The guest comes from body-centred cubic Ta. A relaxation volume is by how much the defect would swell the crystal at a fixed shape (which the bulk modulus also assumes), and directions are on the conventional cell's three axes.", "known_errors": "Interstitials' barriers in compounds haven't been checked against measurements. In tests, a final mesh 1.6 times as dense moved 9 barriers by 0.01 eV on average (0.4% of their size, and 0.03 eV at most), and 21 vacancies' formation energies by 0.03 eV on average (1.4% of their size, and 0.13 eV at most). Cells of twice the size moved 14 barriers by 0.09 eV on average (3.0% of their size, and 0.39 eV at most), and 12 vacancies' formation energies by 0.07 eV on average (2.3% of their size, and 0.29 eV at most). VASP in our DFT code's place moved 7 barriers by 0.01 eV on average (0.3% of their size, and 0.02 eV at most), and 4 vacancies' formation energies by 0.01 eV on average (0.3% of their size, and 0.02 eV at most). The search can miss a lower path or form. Of 53 routes that a test searched again, twice as hard and with other potentials, 4 ended with a saddle or a resting form over 0.1 eV lower, and 2 with one that much higher, by up to 23% of the barrier. ", "doubts": ["Some of these results are doubtful; see the notes after them."], "host": {"name": "HfB₂", "structure": "AlB₂ type", "space_group": "P6/mmm (191)", "r²SCAN lattice constants, Å": [3.137, 3.137, 3.479], "r²SCAN bulk modulus, GPa": 258, "supercell": "192 sites, at least 12.55 Å from their images", "formation energy, eV per atom": {"r²SCAN": -1.07, "PBEsol": -1.08, "RPBE": -0.98, "optB86b-vdW": -1.04}, "r²SCAN mean Bader charges, e": {"Hf": 1.7, "B": -0.85}, "r²SCAN chemical potentials, in eV from the pure elements'": {"Hf-rich": {"Hf": 0.0, "B": -1.6}, "B-rich": {"Hf": -3.21, "B": 0.0}}}, "values": {"migration barrier, eV": {"r²SCAN": 1.81, "PBEsol": 1.65, "RPBE": 1.68, "optB86b-vdW": 1.73}, "solution energy, eV": {"r²SCAN": 14.63, "PBEsol": 14.6, "RPBE": 13.91, "optB86b-vdW": 14.24}, "highest saddle over the guest's own element, eV": {"r²SCAN": 16.44, "PBEsol": 16.26, "RPBE": 15.59, "optB86b-vdW": 15.98}, "directions": "That barrier is for travel within the (0 0 1) plane or any equivalent.", "migration barrier in all three dimensions (an upper bound), eV": {"r²SCAN": 2.34, "PBEsol": 2.2, "RPBE": 2.47, "optB86b-vdW": 2.29}, "with the guest never resting on a host atom's site": {"lowest such form over the lowest of all, eV": {"r²SCAN": 0.0, "PBEsol": 0.17, "RPBE": 0.0, "optB86b-vdW": 0.07}, "migration barrier from that form, eV": {"r²SCAN": 2.3, "PBEsol": 1.85, "RPBE": 2.47, "optB86b-vdW": 2.1}}, "agreement": "r²SCAN, PBEsol, RPBE and optB86b-vdW put the migration barrier from 1.65 to 1.81 eV, a spread of 9% of r²SCAN's value."}, "rates": {"about": "Each is log₁₀ of a rate in s⁻¹, as ν exp(−E/kT) with that functional's energy. ν is 5.3 THz, the frequency in a sine-shaped well of the limiting hop's r²SCAN height, length and mass. That leaves out the entropy and the number of equivalent hops, which can add two or more decades, and an error of 0.1 eV is 0.75 decades at 400 °C.", "one interstitial's passages over the highest saddle": {"100 °C": {"r²SCAN": -11.7, "PBEsol": -9.6, "RPBE": -10.0, "optB86b-vdW": -10.7}, "400 °C": {"r²SCAN": -0.8, "PBEsol": 0.3, "RPBE": 0.1, "optB86b-vdW": -0.3}, "800 °C": {"r²SCAN": 4.2, "PBEsol": 5.0, "RPBE": 4.8, "optB86b-vdW": 4.6}}}, "the lowest form, in r²SCAN": {"form": "The guest is on a site of B, 0.49 Å from its centre. Empty or shared site: B (2.8 Å from the guest). An atom of B (2.2 Å from the guest) lies off the sites, 1.51 Å from an atom of B. An atom of B (3.2 Å from the guest) lies off the sites, 1.51 Å from an atom of B.", "guest's nearest atoms' distances, Å": {"B": [2.0, 2.21, 2.22, 2.24], "Hf": [2.51, 2.58]}, "guest's moment, μB": 0.0, "relaxation volume, Å³": 33.4, "atoms around the guest (x y z from it, Å)": "B -1.70 0.82 -0.66; B 2.08 0.72 -0.19; B -2.13 -0.57 0.21; B 0.39 -2.20 -0.16; Hf 0.51 1.70 1.77; Hf -1.12 -1.39 1.87; Hf 0.36 1.62 -2.07; Hf -1.27 -1.18 -2.05; B -1.19 2.45 -0.23; Hf 1.99 -1.18 1.56; Hf 1.92 -1.15 -1.92; B 1.97 2.49 -0.20; B -3.17 0.17 -0.60; B -1.17 -3.08 -0.17; B 0.38 3.35 -0.20; B 0.42 -0.26 3.35; Hf -2.71 1.50 1.50; B -2.70 -2.18 -0.15"}, "the highest saddle, in r²SCAN": {"on a hop in which": "an atom of B moves 1.7 Å, the guest moves 1.23 Å and an atom of B moves 1.1 Å", "guest's nearest atoms' distances, Å": {"B": [2.11, 2.14, 2.35, 2.36, 2.37, 2.51], "Hf": [2.58, 2.6, 2.61, 2.65]}, "guest's Bader charge, e": 0.34, "guest's Bader volume, Å³": 14.2, "guest's moment, μB": 0.0, "relaxation volume, Å³": 31.8, "atoms around the guest (x y z from it, Å)": "B -0.23 -2.10 0.06; B -2.12 0.11 0.23; B -1.62 1.69 -0.18; B 1.67 1.67 -0.03; B -1.74 -1.60 -0.11; B 1.55 -1.97 -0.02; Hf 1.74 -0.12 1.90; Hf 1.70 -0.11 -1.97; Hf -1.43 -0.19 2.18; Hf -1.68 -0.07 -2.05; Hf 0.07 2.55 1.71; Hf 0.04 2.56 -1.79; B 3.21 0.78 -0.04; B 3.16 -1.03 -0.04; B -3.29 -0.99 -0.26; Hf 0.06 -2.84 -1.96; B -3.35 0.90 -0.34"}, "path": {"about": "Energies here are r²SCAN's with the quicker settings, over form A, which is the lowest with the final ones. These hops can be repeated without end, and each round advances the guest by 1.57 Å along [0 1 0] on average.", "forms": {"A": {"energy, eV": 0.0, "form": "The guest is on a site of B, 0.49 Å from its centre. Empty or shared site: B (2.8 Å from the guest). An atom of B (2.2 Å from the guest) lies off the sites, 1.51 Å from an atom of B. An atom of B (3.2 Å from the guest) lies off the sites, 1.51 Å from an atom of B."}, "B": {"energy, eV": 0.05, "form": "The guest lies off the sites, 0.87 Å from the nearest. Empty or shared sites: B (0.9 Å from the guest), B (1.0 Å from the guest). An atom of B (2.3 Å from the guest) lies off the sites, 1.47 Å from an atom of B. An atom of B (2.4 Å from the guest) lies off the sites, 1.55 Å from an atom of B."}, "C": {"energy, eV": 0.19, "form": "The guest is on a site of B, 0.16 Å from its centre. Empty or shared site: B (1.6 Å from the guest). An atom of B (2.0 Å from the guest) lies off the sites, 1.59 Å from an atom of B. An atom of B (2.0 Å from the guest) lies off the sites, 1.59 Å from an atom of B."}, "D": {"energy, eV": 0.32, "form": "The guest is on a site of B, 0.52 Å from its centre. An atom of B (2.0 Å from the guest) lies off the sites, 1.63 Å from an atom of B."}}, "hops": [{"from": "A", "to": "B", "in which": "an atom of B moves 1.7 Å, the guest moves 1.23 Å and an atom of B moves 1.1 Å", "top, eV": 1.82}, {"from": "B", "to": "B", "in which": "an atom of B moves 0.67 Å, an atom of B moves 0.67 Å, an atom of B moves 0.58 Å and an atom of B moves 0.58 Å", "top, eV": 0.66}, {"from": "B", "to": "A", "in which": "an atom of B moves 1.7 Å, the guest moves 1.23 Å and an atom of B moves 1.1 Å", "top, eV": 1.82}, {"from": "A", "to": "C", "in which": "an atom of B moves 1.58 Å", "top, eV": 1.28}, {"from": "C", "to": "D", "in which": "an atom of B moves 1.78 Å", "top, eV": 1.47}, {"from": "D", "to": "D", "in which": "an atom of B moves 1.67 Å", "top, eV": 1.31}, {"from": "D", "to": "C", "in which": "an atom of B moves 1.78 Å", "top, eV": 1.47}, {"from": "C", "to": "A", "in which": "an atom of B moves 1.58 Å", "top, eV": 1.28}]}, "notes_on_the_results": {"doubts": ["The search stopped with hops still untried that might give a lower path."]}, "run_times": ["r²SCAN relaxation of the perfect supercell, in our DFT code (192 atoms): 156 s on 16 vCPUs (AMD EPYC).", "r²SCAN single points at the full cutoff, on the fine mesh with a search for lower electronic states, and on the coarse mesh, in our DFT code (192 atoms): 618 s on 32 vCPUs (AMD EPYC).", "single points in PBEsol, RPBE, optB86b-vdW, in our DFT code (192 atoms): 311 s on 8 vCPUs (AMD EPYC).", "relaxations of a reference crystal or molecule in each functional, in our DFT code, 8 runs (1 to 36 atoms): 5 to 49 s each on 8 vCPUs (AMD EPYC).", "a search for forms and paths with the learned potential PET-OMat-S 1.0, which only proposes structures (193 atoms): 2,976 s on 8 vCPUs (AMD EPYC).", "a stretch of the search for the lowest path, which is many r²SCAN relaxations and elastic bands, in our DFT code (193 atoms): 1,917 s on one H100.", "r²SCAN single points at the full cutoff, on the fine mesh with a search for lower electronic states, and on the coarse mesh, in our DFT code, 6 runs (193 atoms): 42 to 53 s each on one H100.", "single points in PBEsol, RPBE, optB86b-vdW, in our DFT code (193 atoms): 49 s on one H100."]}